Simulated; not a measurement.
{"material": "Fm-3m BaS(100) on P4/nmm Bi₂OS₂(001)", "family": "junctions of semiconductors and insulators", "design": {"substrate": "Bi2OS2", "film": "BaS", "fit": 1}, "method": "One abrupt interface between two stoichiometric slabs in vacuum, at 0 K, with the film strained to the substrate. Indices are on the axes of each space group's standard setting. Each crystal was relaxed beforehand in r²SCAN+rVV10 in VASP. The learned potential PET-MAD ranked its faces and endings, and with D3 chose the arrangement, and but for magnetic metals and some other magnets set the film's thinning and inner displacements and each slab's far face, which DFT holds as they are. r²SCAN+rVV10 in our DFT code (PAW, 480 eV, dipole correction) relaxed up to 6 Å on each side of the interface, and the same atoms of each slab alone, for up to three pairs of endings. The values are those of the pair with the highest work of separation less the cost of its two cuts, which is the potential's less what the bare slabs gain in DFT. Band edges are those of the unstrained bulk crystals in HSE06, plus any spin–orbit shift, lined up by the atoms' potentials in each slab's middle, and followed to the interface along any field there. The spin–orbit shifts of Bi₂OS₂ are HSE06's own, on that build. They're how far the whole zone's edges move, against the mean potential, when the coupling is turned on. The spin–orbit shifts of BaS are from r²SCAN in VASP.", "check_against_measurements": {"summary": "The valence offsets were compared with published measurements on 103 pairs, whatever face was measured, and the conduction offsets on 40, many of them derived from measured gaps. They were 0.91 and 0.93 eV off (root mean square). Half of the valence offsets were within 0.38 eV, but 19 missed by over 1 eV, and the worst by 3.9 eV. Sorted afterwards, those with a face that is said to be made neutral by a partly filled plane, or with a warning of a field, did no better than predicting no change, and those with a gap of over 6 eV were about 1.2 eV off. The work and the dipole are unchecked. About a fifth of the library was added after this comparison: most of its magnets, ordered alloys and semimetals, every crystal of over 24 atoms, and those with Pr, Nd or a noble gas.", "properties": {"valence offset": {"bar": "missed, with a mean error in a change of 0.92 eV, against a bar of 0.35 and 1.76 for predicting no change", "least_change_taken_as_resolved": "0.95 eV"}, "conduction offset": {"bar": "missed, with a mean error in a change of 0.70 eV, against a bar of 0.35 and 1.42 for predicting no change", "least_change_taken_as_resolved": "0.95 eV"}}}, "known_limit": "Our DFT code often warns that a k-mesh, which is shifted off Γ, lacks the crystal's symmetry. For 107 bulk crystals with that warning, the HSE06 gaps were within 0.1 eV of VASP's. Its effect on the slabs is untested.", "warnings": ["Nothing tests how far the two crystals would react in time, or whether this interface could be grown. Other faces, endings or oxygen contents can give very different values."], "caution": "Some of these results are doubtful; see the notes after them.", "substrate": {"formula": "Bi2OS2", "space_group": "P4/nmm", "lattice_lengths_A": [3.951, 3.951, 13.92], "face": "(001)", "cells_in_the_ending": 1, "outer_planes_before_relaxing": "S, Bi at 0.4 Å, S at 2.9 Å", "on_the_relaxed_bare_face": "each element's outermost atom lies at a depth of 0.0 Å for S, 0.3 Å for Bi and 5.4 Å for O", "hse06_gap_eV": 0.66, "r2scan_rvv10_gap_without_spin_orbit_coupling_eV": 1.16, "spin_orbit_coupling_included": true, "bare_ionisation_energy_eV": 5.42, "bare_electron_affinity_eV": 4.76}, "film": {"formula": "BaS", "space_group": "Fm-3m", "lattice_lengths_A": [6.388, 6.388, 6.388], "face": "(100)", "cells_in_the_ending": 1, "outer_planes_before_relaxing": "BaS, BaS at 3.2 Å", "on_the_relaxed_bare_face": "each element's outermost atom lies at a depth of 0.0 Å for Ba and 0.0 Å for S", "note": "The lattice lengths are the unstrained crystal's, and the bare levels the strained film's.", "hse06_gap_eV": 3.07, "r2scan_rvv10_gap_without_spin_orbit_coupling_eV": 2.5, "spin_orbit_coupling_included": true, "bare_ionisation_energy_eV": 4.77, "bare_electron_affinity_eV": 1.71}, "fit": "4 cells of BaS(100) on 5 of Bi₂OS₂(001), with [01-1] along [120], in 78.0 Å² and 148 atoms; the film is strained by −2.2% and −2.2% in the plane and +1.0% along its normal", "values": {"valence_offset_eV": 0.02, "conduction_offset_eV": 2.42, "work_of_separation_J_per_m2": 0.39, "shortest_distance_across_A": 3.36, "interface_dipole_eV": -0.64, "alignment": "between types I and II, as the two valence edges are nearly level"}, "standard_errors": {}, "definitions": {"valence_offset_eV": "The film's valence edge less the substrate's.", "conduction_offset_eV": "The film's conduction edge less the substrate's.", "work_of_separation_J_per_m2": "The energy to part the interface into two relaxed slabs, with the film still strained.", "shortest_distance_across_A": "The shortest distance between an atom of the substrate and one of the film.", "interface_dipole_eV": "How far joining raises the film's levels against the substrate's, from where a common vacuum level puts them."}, "search": ["the learned potential PET-MAD, with D3's dispersion, relaxed 32 placings, and has a work of separation of 0.42 J/m² for this one", "Bi₂OS₂ ends, before relaxing and in one cell of its face, in S, Bi at 0.4 Å, S at 2.9 Å", "BaS ends, before relaxing and in one cell of its face, in BaS, BaS at 3.2 Å"], "other_endings": [], "bonding": "shortest distance across 3.36 Å (S–Bi, the film's atom first); contacts within 1.17 times their covalent radii and 0.7 Å of both atoms' shortest: Ba–S 5.1 per nm² at 3.53–3.54 Å, Ba–Bi 5.1 per nm² at 3.95–3.96 Å", "structure": {"cell_A": [[3.951, 7.902, 0.0], [-7.902, 3.951, 0.0], [0.0, 0.0, 57.6]], "symbols": "S Bi S Bi O O Bi S Bi S S Bi S Bi O O Bi S Bi S S Bi S Bi O O Bi S Bi S S Bi S Bi O O Bi S Bi S S Bi S Bi O O Bi S Bi S S Bi S Bi O O Bi S Bi S S Bi S Bi O O Bi S Bi S S Bi S Bi O O Bi S Bi S S Bi S Bi O O Bi S Bi S S Bi S Bi O O Bi S Bi S Ba S Ba S Ba S Ba S Ba S Ba S Ba S Ba S Ba S Ba S Ba S Ba S Ba S Ba S Ba S Ba S Ba S Ba S Ba S Ba S Ba S Ba S Ba S Ba S", "substrate_atoms": 100, "positions_from_the_learned_potential_A": [[-3.95, 5.93, 6.7], [-1.98, 3.95, 7.05], [-1.97, 3.95, 9.53], [-3.95, 5.93, 10.87], [-3.95, 3.95, 12.12], [-1.98, 5.93, 12.12], [-1.98, 3.95, 13.38], [-3.95, 5.93, 14.73], [-3.95, 5.93, 17.23], [-1.98, 3.95, 17.59], [-3.95, 5.93, 20.57], [-1.98, 3.95, 20.93], [-1.98, 3.95, 23.44], [-3.95, 5.93, 24.79], [-3.95, 3.95, 26.04], [-1.98, 5.93, 26.04], [-1.98, 3.95, 27.3], [-3.97, 5.88, 28.63], [-3.92, 5.9, 31.1], [-1.93, 3.98, 31.53], [-3.95, 9.88, 6.7], [-1.98, 7.9, 7.05], [-1.97, 7.9, 9.53], [-3.95, 9.88, 10.87], [-3.95, 7.9, 12.12], [-1.98, 9.88, 12.12], [-1.98, 7.9, 13.38], [-3.95, 9.88, 14.73], [-3.95, 9.88, 17.23], [-1.98, 7.9, 17.59], [-3.95, 9.88, 20.57], [-1.98, 7.9, 20.93], [-1.98, 7.9, 23.44], [-3.95, 9.88, 24.79], [-3.95, 7.9, 26.04], [-1.98, 9.88, 26.04], [-1.98, 7.9, 27.3], [-3.99, 9.9, 28.64], [-3.99, 9.85, 31.1], [-1.96, 7.9, 31.05], [0.0, 1.98, 6.7], [-5.93, 3.95, 7.05], [-5.93, 3.95, 9.53], [0.0, 1.98, 10.87], [0.0, 0.0, 12.12], [-5.93, 5.93, 12.12], [-5.93, 3.95, 13.38], [0.0, 1.98, 14.73], [0.0, 1.98, 17.23], [-5.93, 3.95, 17.59], [0.0, 1.98, 20.57], [-5.93, 3.95, 20.93], [-5.93, 3.95, 23.44], [0.0, 1.98, 24.79], [0.0, 0.0, 26.04], [-5.93, 5.93, 26.04], [-5.93, 3.95, 27.3], [0.0, 1.97, 28.7], [-0.0, 1.98, 31.21], [-5.95, 3.92, 31.52], [0.0, 5.93, 6.7], [1.97, 3.95, 7.05], [1.98, 3.95, 9.53], [-0.0, 5.93, 10.87], [0.0, 3.95, 12.12], [1.98, 5.93, 12.12], [1.98, 3.95, 13.38], [-0.0, 5.93, 14.73], [-0.0, 5.93, 17.23], [1.98, 3.95, 17.59], [-0.0, 5.93, 20.57], [1.98, 3.95, 20.93], [1.98, 3.95, 23.44], [-0.0, 5.93, 24.79], [0.0, 3.95, 26.04], [1.98, 5.93, 26.04], [1.98, 3.95, 27.3], [0.04, 5.9, 28.63], [0.02, 5.97, 31.09], [-5.88, 7.86, 31.53], [-3.95, 1.98, 6.7], [1.97, 7.9, 7.05], [1.98, 7.9, 9.53], [-3.95, 1.98, 10.87], [0.0, 7.9, 12.12], [-1.98, 1.98, 12.12], [1.98, 7.9, 13.38], [-3.95, 1.98, 14.73], [-3.95, 1.98, 17.23], [1.98, 7.9, 17.59], [-3.95, 1.98, 20.57], [1.98, 7.9, 20.93], [1.98, 7.9, 23.44], [-3.95, 1.98, 24.79], [0.0, 7.9, 26.04], [-1.98, 1.98, 26.04], [1.98, 7.9, 27.3], [-3.93, 2.02, 28.63], [-3.99, 2.01, 31.1], [1.96, 7.93, 31.52], [-1.96, 7.88, 50.9], [-4.92, 6.9, 50.88], [-4.92, 6.9, 47.72], [-1.96, 7.89, 47.73], [-1.96, 7.89, 44.49], [-4.93, 6.9, 44.49], [-4.93, 6.9, 41.26], [-1.96, 7.89, 41.26], [-1.96, 7.89, 38.02], [-4.93, 6.9, 38.05], [-4.95, 6.94, 34.81], [-1.96, 7.89, 34.91], [-3.94, 3.93, 50.9], [-2.95, 10.85, 50.88], [-2.95, 10.85, 47.72], [-3.94, 3.94, 47.73], [-3.94, 3.94, 44.49], [-2.95, 10.85, 44.49], [-2.95, 10.85, 41.26], [-3.94, 3.94, 41.26], [-3.94, 3.94, 38.03], [-2.95, 10.86, 38.05], [-2.91, 10.87, 34.81], [-3.94, 3.94, 34.94], [1.99, 5.91, 50.9], [-0.97, 4.92, 50.88], [-0.97, 4.93, 47.72], [1.99, 5.92, 47.73], [1.99, 5.91, 44.49], [-0.98, 4.92, 44.49], [-0.98, 4.92, 41.26], [1.99, 5.91, 41.26], [1.99, 5.91, 38.03], [-0.98, 4.92, 38.05], [-1.02, 4.9, 34.81], [1.99, 5.91, 34.94], [0.01, 1.96, 50.9], [1.0, 8.87, 50.88], [1.0, 8.88, 47.72], [0.01, 1.96, 47.73], [0.01, 1.96, 44.49], [1.0, 8.87, 44.49], [1.0, 8.87, 41.26], [0.01, 1.96, 41.26], [0.01, 1.96, 38.0], [1.01, 8.88, 38.05], [1.02, 8.83, 34.81], [0.01, 1.96, 34.81]], "relaxed_positions_A": [[-3.95, 5.93, 6.7], [-1.98, 3.95, 7.05], [-1.97, 3.95, 9.53], [-3.95, 5.93, 10.87], [-3.95, 3.95, 12.12], [-1.98, 5.93, 12.12], [-1.98, 3.95, 13.38], [-3.95, 5.93, 14.73], [-3.95, 5.93, 17.23], [-1.98, 3.95, 17.59], [-3.95, 5.93, 20.57], [-1.98, 3.95, 20.93], [-1.98, 3.95, 23.44], [-3.95, 5.93, 24.79], [-3.95, 3.95, 26.04], [-1.98, 5.93, 26.04], [-1.98, 3.95, 27.3], [-3.97, 5.88, 28.63], [-3.92, 5.89, 31.1], [-1.93, 3.98, 31.48], [-3.95, 9.88, 6.7], [-1.98, 7.9, 7.05], [-1.97, 7.9, 9.53], [-3.95, 9.88, 10.87], [-3.95, 7.9, 12.12], [-1.98, 9.88, 12.12], [-1.98, 7.9, 13.38], [-3.95, 9.88, 14.73], [-3.95, 9.88, 17.23], [-1.98, 7.9, 17.59], [-3.95, 9.88, 20.57], [-1.98, 7.9, 20.93], [-1.98, 7.9, 23.44], [-3.95, 9.88, 24.79], [-3.95, 7.9, 26.04], [-1.98, 9.88, 26.04], [-1.98, 7.9, 27.3], [-3.99, 9.89, 28.63], [-3.99, 9.85, 31.1], [-1.97, 7.9, 31.04], [0.0, 1.98, 6.7], [-5.93, 3.95, 7.05], [-5.93, 3.95, 9.53], [0.0, 1.98, 10.87], [0.0, 0.0, 12.12], [-5.93, 5.93, 12.12], [-5.93, 3.95, 13.38], [0.0, 1.98, 14.73], [0.0, 1.98, 17.23], [-5.93, 3.95, 17.59], [0.0, 1.98, 20.57], [-5.93, 3.95, 20.93], [-5.93, 3.95, 23.44], [0.0, 1.98, 24.79], [0.0, 0.0, 26.04], [-5.93, 5.93, 26.04], [-5.93, 3.95, 27.3], [0.0, 1.98, 28.69], [0.0, 1.98, 31.25], [-5.96, 3.92, 31.48], [0.0, 5.93, 6.7], [1.97, 3.95, 7.05], [1.98, 3.95, 9.53], [0.0, 5.93, 10.87], [0.0, 3.95, 12.12], [1.98, 5.93, 12.12], [1.98, 3.95, 13.38], [0.0, 5.93, 14.73], [0.0, 5.93, 17.23], [1.98, 3.95, 17.59], [0.0, 5.93, 20.57], [1.98, 3.95, 20.93], [1.98, 3.95, 23.44], [0.0, 5.93, 24.79], [0.0, 3.95, 26.04], [1.98, 5.93, 26.04], [1.98, 3.95, 27.3], [0.04, 5.91, 28.63], [0.03, 5.96, 31.1], [-5.89, 7.86, 31.48], [-3.95, 1.98, 6.7], [1.97, 7.9, 7.05], [1.98, 7.9, 9.53], [-3.95, 1.98, 10.87], [0.0, 7.9, 12.12], [-1.98, 1.98, 12.12], [1.98, 7.9, 13.38], [-3.95, 1.98, 14.73], [-3.95, 1.98, 17.23], [1.98, 7.9, 17.59], [-3.95, 1.98, 20.57], [1.98, 7.9, 20.93], [1.98, 7.9, 23.44], [-3.95, 1.98, 24.79], [0.0, 7.9, 26.04], [-1.98, 1.98, 26.04], [1.98, 7.9, 27.3], [-3.94, 2.02, 28.63], [-3.98, 2.01, 31.1], [1.95, 7.94, 31.48], [-1.96, 7.89, 50.81], [-4.92, 6.9, 50.79], [-4.92, 6.9, 47.64], [-1.96, 7.89, 47.64], [-1.96, 7.89, 44.4], [-4.93, 6.9, 44.4], [-4.93, 6.9, 41.18], [-1.96, 7.89, 41.18], [-1.96, 7.89, 37.96], [-4.94, 6.9, 37.94], [-4.94, 6.94, 34.77], [-1.96, 7.89, 34.81], [-3.94, 3.94, 50.81], [-2.95, 10.85, 50.79], [-2.95, 10.85, 47.64], [-3.94, 3.94, 47.64], [-3.94, 3.94, 44.4], [-2.95, 10.85, 44.4], [-2.95, 10.85, 41.18], [-3.94, 3.94, 41.18], [-3.94, 3.94, 37.97], [-2.95, 10.86, 37.94], [-2.91, 10.87, 34.77], [-3.94, 3.94, 34.83], [1.99, 5.91, 50.81], [-0.97, 4.92, 50.79], [-0.97, 4.93, 47.64], [1.99, 5.92, 47.64], [1.99, 5.91, 44.4], [-0.98, 4.93, 44.4], [-0.98, 4.93, 41.18], [1.99, 5.91, 41.18], [1.99, 5.91, 37.97], [-0.98, 4.91, 37.94], [-1.02, 4.91, 34.77], [1.99, 5.91, 34.83], [0.02, 1.96, 50.81], [1.0, 8.88, 50.79], [1.0, 8.88, 47.64], [0.01, 1.97, 47.64], [0.01, 1.96, 44.4], [1.0, 8.88, 44.4], [1.0, 8.88, 41.18], [0.01, 1.96, 41.18], [0.01, 1.96, 37.94], [1.01, 8.88, 37.94], [1.01, 8.84, 34.77], [0.01, 1.96, 34.61]], "largest_force_eV_per_A": 0.036}, "notes_on_the_results": {"warnings": ["The comparison with measurements had no search of the whole zone, and took every spin–orbit shift from r²SCAN, so it doesn't test how the edges of Bi₂OS₂ are found here."]}, "run_times": ["structure search with the learned potential PET-MAD and D3 (148 atoms): 183 s on 16 vCPUs (AMD EPYC).", "r²SCAN+rVV10 potentials and edges of a bulk crystal in our DFT code, 2 runs (2 to 10 atoms): 5 s each on 16 vCPUs (AMD EPYC).", "HSE06 band edges of a bulk crystal in our DFT code, 2 runs (2 to 10 atoms): 8 to 9 s each on 16 vCPUs (AMD EPYC).", "r²SCAN+rVV10 relaxation of a slab in our DFT code, 3 runs (48 to 148 atoms): 18 to 1,035 s each on 16 vCPUs (AMD EPYC, Intel Xeon).", "r²SCAN+rVV10 single point of a slab in our DFT code (148 atoms): 271 s on 60 vCPUs (Intel Xeon).", "r²SCAN+rVV10 single point of a slab in our DFT code, 2 runs (48 to 100 atoms): 60 to 219 s each on 16 vCPUs (Intel Xeon).", "HSE06 band edges of Bi₂OS₂, at listed points and over the zone, in our DFT code (10 atoms): 23 s on 16 vCPUs (Intel Xeon).", "HSE06 band edges of Bi₂OS₂ over the zone, without and with spin–orbit coupling, each started from r²SCAN, in our DFT code (10 atoms): 63 s on 16 vCPUs (Intel Xeon).", "HSE06 band edges of BaS, at listed points and over the zone, in our DFT code (2 atoms): 6 s on 16 vCPUs (AMD EPYC)."]}